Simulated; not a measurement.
{"property": "segregation of a dopant, solute or vacancy to a planar fault", "host": "Mo", "host_structure": "bcc", "fault": "top of the slip by 1/2[1 -1 1] on (1 1 0)", "guest": "Te on a site of Mo", "series": ["Guests on sites of Mo at the top of the slip by 1/2[1 -1 1] on (1 1 0) in bcc Mo"], "definition": "A segregation energy is that of the cell with the guest at a site, less that with it at the reference, 10.1 Å from the fault's middle. A negative one means that the fault binds the guest. The crystal has slipped by 0.50 of the vector, where its energy is highest, so a negative one lowers the barrier to slip.", "method": "r²SCAN, with plane waves and PAW, in a fixed periodic cell of 120 sites, in which the faults lie 22 Å apart and the guest 8.9 Å from its images. The learned potential PET-MAD, which knows no charge, relaxed 15 starts, with the guest or its neighbours pushed off each site. r²SCAN relaxed every atom, from each ideal site, keeping each start's symmetry, with each atomic plane's centre held sideways. The plane waves faded out smoothly about a cutoff of 450 eV, with Gaussian smearing of 0.2 eV, and energies are taken to zero width. It was relaxed on 4×3×1 k-points, and its energy is on 7×6×2 (generalised). The DFT code's search for lower electronic states ran on each final structure, on the coarser mesh, and included magnetic ones. PBEsol and RPBE repeated the main sites as single points on r²SCAN's structures, at 300 and 300 eV. The structures were scaled by 0.993 for PBEsol and 1.008 for RPBE, which brings the pure host to that functional's own volume. There is no spin–orbit coupling, and no vibration or temperature. Neighbours are listed out to 3.33 Å, or to 1.22 times the nearest one's distance if that is more.", "known_errors": "These segregation energies haven't been checked against measurements. Wider or longer cells, or denser k-meshes, moved the energies of ten substitutional solutes in nonmagnetic elemental metals by 0.005 eV (5%) on average, and at most by 0.02. Larger cells weren't tried in compounds. A search with three times the starts and no symmetry changed one of 13 cases drawn at random, none of them an interstitial, by over 0.01 eV. That was Ni in TiN, by 0.06, which can leave its site in several directions. A metal's expansion is an estimate, corrected by the finer mesh's stress and a guessed stiffness, and can differ by 0.05 Å from its relaxed structure's.", "doubts": ["Some of these results are doubtful; see the notes after them."], "segregation_energy_on_the_site_nearest_the_fault's_middle_eV": {"r2SCAN": -1.034, "PBEsol": -0.99, "RPBE": -0.972}, "agreement": "The methods agree on the sign. They span 0.062, or 6% of their mean size.", "sites": [{"height_ang": -1.21, "segregation_energy_eV": {"r2SCAN": -1.034, "PBEsol": -0.99, "RPBE": -0.972}, "r2SCAN": {"without_the_guest": {"neighbours_ang": "2 Mo at 2.723, 4 Mo at 2.729, 2 Mo at 2.787, 2 Mo at 3.145, 2 Mo at 3.151", "bader_charge_e": -0.01}, "neighbours_ang": "2 Mo at 2.773, 3 Mo at 2.780, 1 Mo at 2.783, 2 Mo at 2.844, 2 Mo at 3.183, 1 Mo at 3.204, 1 Mo at 3.210", "move_off_the_site_ang": 0.03, "bader_charge_e": -0.66, "segregation_on_the_coarser_mesh_eV": -1.077}}, {"height_ang": -3.44, "segregation_energy_eV": {"r2SCAN": 0.022, "PBEsol": 0.02, "RPBE": 0.019}, "r2SCAN": {"without_the_guest": {"neighbours_ang": "4 Mo at 2.723, 4 Mo at 2.729, 4 Mo at 3.146, 2 Mo at 3.151", "bader_charge_e": 0.0}, "neighbours_ang": "4 Mo at 2.779, 2 Mo at 2.784, 2 Mo at 2.811, 2 Mo at 3.160, 2 Mo at 3.178, 2 Mo at 3.186", "move_off_the_site_ang": 0.03, "bader_charge_e": -0.68, "segregation_on_the_coarser_mesh_eV": -0.029}}, {"height_ang": -5.66, "segregation_energy_eV": {"r2SCAN": -0.006}, "r2SCAN": {"without_the_guest": {"neighbours_ang": "2 Mo at 2.723, 6 Mo at 2.729, 2 Mo at 3.146, 4 Mo at 3.152", "bader_charge_e": 0.0}, "neighbours_ang": "2 Mo at 2.781, 4 Mo at 2.788, 2 Mo at 2.793, 2 Mo at 3.163, 2 Mo at 3.171, 2 Mo at 3.176", "move_off_the_site_ang": 0.0, "bader_charge_e": -0.68, "segregation_on_the_coarser_mesh_eV": -0.029}}, {"height_ang": -7.89, "segregation_energy_eV": {"r2SCAN": -0.035}, "r2SCAN": {"without_the_guest": {"neighbours_ang": "8 Mo at 2.729, 6 Mo at 3.151", "bader_charge_e": 0.0}, "neighbours_ang": "4 Mo at 2.784, 2 Mo at 2.787, 2 Mo at 2.793, 4 Mo at 3.170, 2 Mo at 3.178", "move_off_the_site_ang": 0.0, "bader_charge_e": -0.68, "segregation_on_the_coarser_mesh_eV": -0.045}}, {"height_ang": -10.11, "role": "the reference", "stands_at_eV": 0.0, "r2SCAN": {"without_the_guest": {"neighbours_ang": "8 Mo at 2.729, 6 Mo at 3.151", "bader_charge_e": 0.0}, "neighbours_ang": "5 Mo at 2.785, 3 Mo at 2.791, 4 Mo at 3.170, 2 Mo at 3.178", "move_off_the_site_ang": 0.0, "bader_charge_e": -0.69}}], "change_in_the_fault's_energy_for_each_percent_of_those_sites_mJ_per_m2": {"about": "It's an estimate for dilute guests spread at random, with no segregation. One part sums the energies on the 6 atomic planes of Mo nearest the fault, and is uncertain by about 4.8, from the reference alone. The other is from the fault's own stress, as each per cent changes the lattice by +0.082%, taken as alike along all axes.", "r2SCAN": -44.7, "its_parts": {"from_the_sites": -46.4, "from_the_lattice": 1.8}}, "relaxation_volume_at_the_reference_from_the_cell's_pressure_r2SCAN_ang3": 3.9, "clean_fault_r2SCAN": {"energy_mJ_per_m2": 1555, "expansion_along_the_normal_ang": 0.18, "volume_for_each_site_ang3": 15.77}, "perfect_crystal_r2SCAN": {"space_group": "Im-3m (229)", "unstrained_cell_to_which_the_indices_refer": {"a_ang": 3.151, "b_ang": 3.151, "c_ang": 3.151, "alpha": 90.0, "beta": 90.0, "gamma": 90.0}, "bulk_modulus_at_fixed_shape_and_sites_GPa": 272}, "structures_r2SCAN": {"about": "The atoms are those nearest the guest, in Å from it, with z along the fault's normal.", "cell_ang": [[7.277, -5.145, 0.0], [1.819, 10.291, 0.0], [0.455, -1.286, 22.457]], "at_a_height_of_-1.21_ang": ["Te 0.000 0.000 0.000", "Mo 2.772 0.002 -0.014", "Mo -2.775 -0.006 -0.007", "Mo 1.354 -0.049 2.425", "Mo 0.903 1.313 -2.276", "Mo -0.910 -1.315 -2.276", "Mo -1.367 0.055 2.424", "Mo 0.933 -2.685 -0.043", "Mo -0.937 2.686 -0.040", "Mo 1.832 -1.292 -2.258", "Mo -1.837 1.294 -2.255", "Mo 1.827 2.631 -0.031", "Mo -1.836 -2.633 -0.030", "Mo -0.483 -2.615 2.433", "Mo 0.476 2.616 2.435", "Mo 2.270 -2.579 2.406", "Mo -2.279 2.585 2.405", "Mo 3.634 -2.575 -0.035", "Mo 3.636 1.291 -2.258", "Mo -3.643 -1.290 -2.258", "Mo -0.003 0.000 -4.480", "Mo 0.009 -3.870 -2.263", "Mo -0.016 3.871 -2.264", "Mo 4.085 0.012 2.405", "Mo 3.184 2.565 2.407", "Mo -3.187 -2.571 2.409", "Mo 0.455 -1.287 4.633", "Mo -0.462 1.289 4.632"], "at_the_reference": ["Te 0.000 0.000 0.000", "Mo -0.930 2.625 0.005", "Mo 2.784 -0.002 0.002", "Mo -2.784 -0.002 0.003", "Mo 0.927 -2.626 0.003", "Mo 0.928 1.312 -2.278", "Mo 0.929 1.311 2.281", "Mo -0.930 -1.316 -2.278", "Mo -0.931 -1.314 2.282", "Mo -1.828 1.290 -2.243", "Mo 1.825 -1.293 2.246", "Mo -1.827 1.291 2.247", "Mo 1.828 -1.295 -2.245", "Mo 1.834 2.592 0.003", "Mo -1.834 -2.597 0.003", "Mo 3.638 -2.575 0.003", "Mo -0.003 3.868 -2.233", "Mo 3.647 1.286 -2.234", "Mo -3.649 -1.288 -2.233", "Mo 3.649 1.284 2.238", "Mo -0.005 3.868 2.238", "Mo 0.004 -3.871 -2.233", "Mo -3.649 -1.288 2.238", "Mo 0.004 -3.872 2.236", "Mo 0.000 -0.002 -4.472", "Mo -0.001 -0.001 4.478"]}, "notes_on_the_results": {"doubts": ["The two farthest sites differ by 0.035 eV, or 3% of the largest energy near the fault, so the reference is that uncertain."]}, "run_times": ["r²SCAN relaxation of the perfect crystal, in the DFT code (1 atoms): 13 s on 8 vCPUs (AMD EPYC).", "r²SCAN single points of the perfect crystal, in the DFT code (10 atoms): 82 s on 8 vCPUs (AMD EPYC).", "r²SCAN relaxations and single points along a slip, in the DFT code (10 atoms): 1,217 s on 16 vCPUs (AMD EPYC).", "a search of a guest's sites and forms on the learned potential PET-MAD (120 atoms): 30 s on 16 vCPUs (AMD EPYC).", "r²SCAN runs of the wide cell without a guest, in the DFT code, 2 runs (120 atoms): 397 to 1,211 s each on 16 vCPUs (AMD EPYC).", "r²SCAN relaxation and single point of a guest at one site, in the DFT code, 5 runs (120 atoms): 2,018 to 2,949 s each on 16 vCPUs (AMD EPYC, Intel Xeon).", "PBEsol search for the perfect crystal's volume, in the DFT code (1 atoms): 5 s on 8 vCPUs (AMD EPYC).", "PBEsol single points on r²SCAN's structures, in the DFT code, 3 runs (120 atoms): 789 to 806 s each on 16 vCPUs (AMD EPYC).", "RPBE search for the perfect crystal's volume, in the DFT code (1 atoms): 6 s on 8 vCPUs (AMD EPYC).", "RPBE single points on r²SCAN's structures, in the DFT code, 3 runs (120 atoms): 666 to 820 s each on 16 vCPUs (AMD EPYC)."]}